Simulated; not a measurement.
{"property": "how strain changes a point defect's energies", "host": "wurtzite ZnO", "formula": "ZnO", "defect": "Ag on a site of Zn paired with Li on a site of Zn", "symbol": "Ag_Zn–Li_Zn", "method": "Plane-wave PAW DFT, in a supercell of 300 sites with one k-point at Γ, Gaussian smearing of 0.01 eV and no symmetry, at 0 K and without vibrations, dispersion or spin–orbit coupling. Each charge starts from its own lowest site, structure and spin, which a search of many sites, rebonded shapes and random moves had found in r²SCAN and HSE06, without strain and with an older build. HSE06 relaxed the atoms to 0.005 eV/Å without strain, and to 0.01 at each strain of the series. DD-r²SCAN and r²SCAN each moved the atoms again, without strain. Each method has its own lattice and elastic constants, and its cutoff's middle is 510 eV in HSE06, 570 eV in DD-r²SCAN and 570 eV in r²SCAN. DD-r²SCAN is a dielectric-dependent global hybrid on r²SCAN, whose 23.1% of exact exchange is the inverse of r²SCAN's optical permittivity. Each relaxed cell was searched for lower electronic states, with an open shell's net spin held. A strained one starts from the unstrained structure and magnetic order, so another form may come lower under strain. Dipoles come from the stress less the perfect supercell's, averaged over the defect's own symmetry. Charged formation energies have Kumagai and Oba's correction, with r²SCAN's static permittivity and its slope in the strain. Their dipoles take the band edge's own slope, in place of the program's estimated offset.", "known_error": "Against measurements, and as a share of their mean size, HSE06 missed the volumes of 12 dopants in Si, Ge, GaAs and diamond by 20% on average, the pressure shifts of 16 levels in Si, Ge, GaAs and InP by 19%, and the traceless dipoles of 6 defects in Si and diamond by 26%, with every clear sign right. Most of those levels' shifts are largely the band's own. No other host was checked, and so no oxide or nitride.", "definitions": "Strain and stress are positive in tension. The conventional cell's a lies along x and its b in the plane of x and y, and tensors are listed as xx, yy, zz, yz, xz and xy. The elastic dipole is minus the formation energy's slope in the strain, with the atoms' chemical potentials fixed. The relaxation volume is that energy's slope in the pressure, where 1 Å³ is 6.24 meV/GPa. It's the crystal's change of volume at a fixed number of sites. An atom's listed neighbours are only its nearest, and may leave out bonds that are over about a tenth longer. A charged defect's values depend on where its electrons go, and have the Fermi level tied to the valence band's top unless they name the conduction band. Where a strain splits either edge, dipoles and slopes take its mean, while the series takes the highest valence state and the lowest conduction one. Under biaxial strain the crystal is a film on the named plane with a free face, and under uniaxial stress a bar along the named direction with free sides, both by linear elasticity. Slopes are for the printed orientation under each equivalent plane or direction. The series takes at each sign the one that lowers the energy most, as if the defect could turn. Each charge is oriented and turned by itself, so the difference of two charges' printed slopes needn't be a level's. The values hold only for the printed form and its copies under the host's symmetry. Any form on an unlike site or along an unlike bond (basal instead of along c, or the reverse) wasn't strained, though it can lie close in energy and have slopes of the other sign.", "notes": ["At the charge -2: In the search this pair lay above its separated parts at every Fermi level, so it isn't bound, and would last only while they can't move.", "At a biaxial strain of +1% in HSE06, the charge -1 may have changed its form, as an atom moved 0.36 Å and its energy is 23 meV lower than the stresses account for.", "At a biaxial strain of +2% in HSE06, the charge -1 may have changed its form, as an atom moved 0.38 Å."], "host_crystal": {"space_group": "P6_3mc", "a_b_c_Å": {"HSE06": [3.249, 3.249, 5.221], "DD-r²SCAN": [3.226, 3.226, 5.176], "r²SCAN": [3.236, 3.236, 5.211]}, "volume_per_atom_Å3": {"HSE06": 11.94, "DD-r²SCAN": 11.66, "r²SCAN": 11.81}, "bulk_modulus_GPa": {"HSE06": 145, "DD-r²SCAN": 158, "r²SCAN": 150}, "elastic_constants_in_HSE06_GPa": {"C11": 213, "C12": 121, "C13": 105, "C33": 219, "C44": 43, "C66": 46}, "band_gap_eV": {"HSE06": 2.52, "DD-r²SCAN": 3.41, "r²SCAN": 1.26}, "gap_under_pressure_meV_per_GPa": {"HSE06": 16.1, "DD-r²SCAN": 15.4, "r²SCAN": 10.3}, "dipole_to_add_per_unit_charge_for_the_conduction_band_in_HSE06_eV": [1.6, 1.6, 3.6, 0.0, 0.0, 0.0]}, "states": [{"charge": 0, "net_spin_μB": 2, "structure_in_HSE06": {"point_group_within_0.04_Å": "m", "in_words": "One Li has 4 O at 1.96 to 2.08 Å, and lies on a site of Zn, which in the perfect crystal has 4 neighbours at a mean 1.98 Å. One Ag has 4 O at 2.10 to 2.12 Å, and lies on a site of Zn, which in the perfect crystal has 4 neighbours at a mean 1.98 Å. The largest moments, in μB, are 0.59 on Ag, 0.48 on O, 0.39 on O and 0.16 on O.", "nearest_atoms_Å": ["Li 0.00 -1.01 1.35", "Ag 0.00 1.01 -1.35", "O 0.00 -0.92 3.31", "O 1.63 -1.87 0.70", "O -1.63 -1.87 0.70", "O 0.00 0.99 0.76", "O 0.00 -1.01 -1.97", "O 1.82 1.93 -1.95", "O -1.82 1.93 -1.95"]}, "Bader_charges_and_volumes_in_HSE06": "Li +0.89 e and 3.1 Å³; Ag +1.00 e and 16.4 Å³; the perfect host's O -1.31 e and 13.4 Å³; the perfect host's Zn +1.31 e and 10.4 Å³", "elastic_dipole_eV": {"HSE06": [6.5, 2.8, 1.7, -0.2, 0.0, 0.0], "DD-r²SCAN": [7.0, 3.0, 1.7, -0.3, 0.0, 0.0], "r²SCAN": [4.0, 2.0, 1.6, 0.3, 0.0, 0.0]}, "relaxation_volume_Å3": {"HSE06": 4.0, "DD-r²SCAN": 3.9, "r²SCAN": 2.7}, "slopes_of_the_formation_energy": {"meV_per_%_of_biaxial_strain": {"(0 0 1)": {"HSE06": -76, "DD-r²SCAN": -82, "r²SCAN": -44}}, "meV_per_%_of_strain_under_uniaxial_stress": {"[1 0 0]": {"HSE06": -48, "DD-r²SCAN": -52, "r²SCAN": -26}, "[1 1 0], [0 1 0]": {"HSE06": -8, "DD-r²SCAN": -8, "r²SCAN": -4}}}}, {"charge": -1, "net_spin_μB": 1, "structure_in_HSE06": {"point_group_within_0.04_Å": "m", "in_words": "One Li has 4 O at 1.94 to 2.11 Å, and lies on a site of Zn, which in the perfect crystal has 4 neighbours at a mean 1.98 Å. One Ag has 2 O at 2.03 to 2.11 Å, 2 O at 2.30 to 2.31 Å and 1 Li at 2.90 Å, and lies 0.40 Å from a site of Zn, which in the perfect crystal has 4 neighbours at a mean 1.98 Å. The host's other largest moves are O by 0.33 Å. The largest moments, in μB, are 0.43 on Ag and 0.26 on O.", "nearest_atoms_Å": ["Li 0.00 -0.79 1.22", "Ag 0.00 0.79 -1.22", "O 0.00 -0.75 3.15", "O 1.62 -1.68 0.48", "O -1.62 -1.68 0.48", "O 0.00 1.27 0.76", "O 0.00 -1.01 -2.30", "O 1.71 2.07 -2.10", "O -1.71 2.07 -2.10"]}, "Bader_charges_and_volumes_in_HSE06": "Li +0.89 e and 3.1 Å³; Ag +0.90 e and 17.1 Å³", "elastic_dipole_eV": {"HSE06": [2.2, 1.7, 3.5, 2.4, 0.0, 0.0], "DD-r²SCAN": [2.0, 1.6, 3.3, 2.5, 0.0, 0.0], "r²SCAN": [1.1, 0.6, 2.8, 2.2, 0.0, 0.0]}, "relaxation_volume_Å3": {"HSE06": 2.7, "DD-r²SCAN": 2.4, "r²SCAN": 1.6}, "relaxation_volume_with_the_Fermi_level_at_the_conduction_band_Å3": {"HSE06": 0.2, "DD-r²SCAN": -0.1, "r²SCAN": 0.0}, "slopes_of_the_formation_energy": {"meV_per_%_of_biaxial_strain": {"(0 0 1)": {"HSE06": -6, "DD-r²SCAN": -3, "r²SCAN": 12}}, "meV_per_%_of_strain_under_uniaxial_stress": {"[1 0 0]": {"HSE06": -5, "DD-r²SCAN": -3, "r²SCAN": 0}, "[1 1 0], [0 1 0]": {"HSE06": 0, "DD-r²SCAN": 1, "r²SCAN": 5}}}}, {"charge": -2, "net_spin_μB": 0, "structure_in_HSE06": {"point_group_within_0.1_Å": "m", "in_words": "One Li has 4 O at 1.90 to 2.01 Å, and lies on a site of Zn, which in the perfect crystal has 4 neighbours at a mean 1.98 Å. One Ag has 4 O at 2.23 to 2.35 Å, and lies 0.24 Å from a site of Zn, which in the perfect crystal has 4 neighbours at a mean 1.98 Å. The host's other largest moves are O by 0.48 Å and O by 0.31 Å.", "nearest_atoms_Å": ["Ag 0.00 0.92 -1.22", "Li 0.00 -0.92 1.22", "O 0.00 0.97 1.01", "O 0.00 -0.94 3.22", "O 1.64 -1.84 0.53", "O -1.64 -1.84 0.53", "O 0.00 -1.15 -2.23", "O 1.82 2.05 -2.19", "O -1.82 2.05 -2.19"]}, "Bader_charges_and_volumes_in_HSE06": "Li +0.89 e and 3.0 Å³; Ag +0.55 e and 19.1 Å³", "elastic_dipole_eV": {"HSE06": [3.5, 3.7, 4.5, -0.1, 0.0, 0.0], "DD-r²SCAN": [3.3, 3.5, 3.9, -0.2, 0.0, 0.0], "r²SCAN": [1.9, 2.1, 2.9, -0.2, 0.0, 0.0]}, "relaxation_volume_Å3": {"HSE06": 4.4, "DD-r²SCAN": 3.7, "r²SCAN": 2.5}, "relaxation_volume_with_the_Fermi_level_at_the_conduction_band_Å3": {"HSE06": -0.8, "DD-r²SCAN": -1.3, "r²SCAN": -0.8}, "slopes_of_the_formation_energy": {"meV_per_%_of_biaxial_strain": {"(0 0 1)": {"HSE06": -29, "DD-r²SCAN": -28, "r²SCAN": -10}}, "meV_per_%_of_strain_under_uniaxial_stress": {"[1 0 0]": {"HSE06": -7, "DD-r²SCAN": -6, "r²SCAN": -1}, "[1 1 0], [0 1 0]": {"HSE06": -9, "DD-r²SCAN": -8, "r²SCAN": -3}}}}], "levels": [{"transition": "(0/-1)", "above_the_valence_band_eV": {"HSE06": 0.7, "DD-r²SCAN": 1.08, "r²SCAN": 0.19}, "growth_of_its_distance_from_the_valence_band_meV_per_GPa": {"HSE06": -8, "DD-r²SCAN": -9, "r²SCAN": -7}, "growth_of_its_distance_from_the_conduction_band_meV_per_GPa": {"HSE06": 24, "DD-r²SCAN": 25, "r²SCAN": 17}}, {"transition": "(-1/-2)", "above_the_valence_band_eV": {"HSE06": 1.77, "DD-r²SCAN": 2.16, "r²SCAN": 1.07}, "growth_of_its_distance_from_the_valence_band_meV_per_GPa": {"HSE06": 10, "DD-r²SCAN": 8, "r²SCAN": 5}, "growth_of_its_distance_from_the_conduction_band_meV_per_GPa": {"HSE06": 6, "DD-r²SCAN": 7, "r²SCAN": 5}}], "agreement_of_the_methods": "Each of the defect's volumes and slopes has 3 methods. Of the 14 that aren't close to zero, they differ on the sign of 1 (the biaxial slope for the charge -1 on (0 0 1)), and their range is a median 45% of the largest size. They agree on the order of the charges' volumes.", "series_in_HSE06": {"hydrostatic_pressure": {"volume_change_%": [-1.5, 0.0, 1.5], "pressure_GPa": [2.25, 0.0, -2.1], "band_gap_eV": [2.559, 2.524, 2.489], "charge_0": {"change_in_formation_energy_meV": [50, 0, -58], "mean_distance_from_Li_to_its_4_nearest_O_Å": [1.967, 1.989, 2.012], "mean_distance_from_Ag_to_its_4_nearest_O_Å": [2.107, 2.117, 2.127]}, "charge_-1": {"change_in_formation_energy_meV": [31, 0, -42], "mean_distance_from_Li_to_its_4_nearest_O_Å": [1.982, 2.005, 2.028], "mean_distance_from_Ag_to_its_2_nearest_O_Å": [2.057, 2.068, 2.08]}, "charge_-2": {"change_in_formation_energy_meV": [50, 0, -62], "mean_distance_from_Li_to_its_4_nearest_O_Å": [1.956, 1.978, 2.0], "mean_distance_from_Ag_to_its_4_nearest_O_Å": [2.298, 2.309, 2.321]}, "(0/-1)_above_the_valence_band_eV": [0.677, 0.696, 0.712], "(-1/-2)_above_the_valence_band_eV": [1.785, 1.766, 1.747]}, "biaxial_strain_on_(0 0 1)": {"strain_%": [-2.0, -1.0, 0.0, 1.0, 2.0], "stress_GPa": [-4.88, -2.39, 0.0, 2.27, 4.43], "volume_change_per_unit_strain": 1.04, "band_gap_eV": [2.508, 2.519, 2.524, 2.523, 2.516], "rise_of_the_valence_top_beyond_its_mean_slope_meV": [2, 1, 0, 1, 3], "charge_0": {"change_in_formation_energy_meV": [125, 70, 0, -82, -177], "mean_distance_from_Li_to_its_4_nearest_O_Å": [1.952, 1.97, 1.989, 2.01, 2.031], "mean_distance_from_Ag_to_its_4_nearest_O_Å": [2.106, 2.111, 2.117, 2.123, 2.131]}, "charge_-1": {"change_in_formation_energy_meV": [-30, -5, 0, -64, -148], "mean_distance_from_Li_to_its_4_nearest_O_Å": [1.967, 1.985, 2.005, 2.008, 2.028], "mean_distance_from_Ag_to_its_2_nearest_O_Å": [2.046, 2.055, 2.068, 2.146, 2.153]}, "charge_-2": {"change_in_formation_energy_meV": [9, 17, 0, -41, -105], "mean_distance_from_Li_to_its_4_nearest_O_Å": [1.943, 1.96, 1.978, 1.997, 2.017], "mean_distance_from_Ag_to_its_4_nearest_O_Å": [2.29, 2.3, 2.309, 2.32, 2.331]}, "(0/-1)_above_the_valence_band_eV": [0.542, 0.621, 0.696, 0.714, 0.724], "(-1/-2)_above_the_valence_band_eV": [1.805, 1.789, 1.766, 1.79, 1.81]}, "uniaxial_stress_along_[1 0 0]_unless_another_is_named": {"strain_%": [-1.0, 0.0, 1.0], "stress_GPa": [-1.33, 0.0, 1.3], "volume_change_per_unit_strain": 0.29, "band_gap_eV": [2.506, 2.524, 2.507], "rise_of_the_valence_top_beyond_its_mean_slope_meV": [17, 0, 16], "charge_0": {"direction": ["[1 1 0]", null, "[1 0 0]"], "change_in_formation_energy_meV": [0, 0, -50], "mean_distance_from_Li_to_its_4_nearest_O_Å": [1.983, 1.989, 1.995], "mean_distance_from_Ag_to_its_4_nearest_O_Å": [2.115, 2.117, 2.118]}, "charge_-1": {"direction": ["[1 1 0]", null, "[1 0 0]"], "change_in_formation_energy_meV": [-19, 0, -24], "mean_distance_from_Li_to_its_4_nearest_O_Å": [1.999, 2.005, 2.01], "mean_distance_from_Ag_to_its_2_nearest_O_Å": [2.063, 2.068, 2.074]}, "charge_-2": {"direction": ["[1 0 0]", null, "[1 1 0]"], "change_in_formation_energy_meV": [-31, 0, -44], "mean_distance_from_Li_to_its_4_nearest_O_Å": [1.972, 1.978, 1.983], "mean_distance_from_Ag_to_its_4_nearest_O_Å": [2.307, 2.309, 2.313]}, "(0/-1)_above_the_valence_band_eV": [0.677, 0.696, 0.723], "(-1/-2)_above_the_valence_band_eV": [1.755, 1.766, 1.745]}}, "run_times": ["HSE06 relaxation and search for lower states of the perfect supercell, in the DFT code (300 atoms): 42 s on one H200.", "HSE06 relaxation and search for lower states, in the DFT code, 4 runs (300 atoms): 56 to 98 s each on one H100.", "HSE06 relaxations and searches for lower states under strain of the perfect supercell, in the DFT code, 4 runs (300 atoms): 83 to 149 s each on one H200.", "HSE06 relaxations and searches for lower states under strain, in the DFT code, 3 runs (300 atoms): 366 to 438 s each on one H100.", "DD-r²SCAN relaxation and search for lower states of the perfect supercell, in the DFT code (300 atoms): 66 s on one H200.", "DD-r²SCAN relaxation and search for lower states, in the DFT code, 3 runs (300 atoms): 78 to 138 s each on one H100.", "r²SCAN relaxation and search for lower states of the perfect supercell, in the DFT code (300 atoms): 86 s on 32 vCPUs (AMD EPYC).", "r²SCAN relaxation and search for lower states, in the DFT code, 3 runs (300 atoms): 220 to 462 s each on 32 vCPUs (AMD EPYC 9755)."]}